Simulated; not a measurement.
{"series": "Adsorption of ethyl compounds, EtX, on fluorinated monoclinic HfO₂(001), with 7.6 bridging F per nm²", "what_changes": "the head group X", "about": "These values are gathered from the members' own records, and the series may have further members that aren't given here. A pair of members is compared in the methods that have both. The methods disagree on it if two put it in opposite orders, each by more than any stated margin, and it's otherwise too close to tell if one is within that margin. Signs are counted likewise. A percentage is null where the mean size is within the margin. Agreement between methods doesn't show that they're right.", "quantities": [{"quantity": "adsorption energy, in eV", "methods_and_checks": ["Plane-wave PAW DFT, with one adsorbate in a periodic slab's cell. A learned potential proposed the poses, r²SCAN+rVV10 relaxed the best, and the other functionals took its lowest structure, which they relaxed again on metals and left as it was elsewhere, so another form may be lower in them. Each value is for the lowest structure found in which the adsorbate stays whole, counted from the clean slab and the free adsorbate, and is negative for binding. A member that reacted in every start, or in effect in its lowest structure, is missing. Reactions weren't searched for and no barrier was calculated, so a member with no remark on a lower product may be only metastable too. Members can also differ in their cell, as each one's coverage shows, and unlike surfaces in their slab's thickness and in how fully they're ended."], "members": [{"member": "C2H6", "note": "0.9 per nm²; H partly bonded to the surface's Hf at 2.45 Å; counted from a metastable form of the clean slab; its class is unchecked against measurements", "r²SCAN+rVV10": -0.4, "rev-vdW-DF2": -0.29, "RPBE-D3": -0.29, "HSE06-D3": -0.41, "ωB97M-V": -0.41}, {"member": "EtOH", "note": "0.9 per nm²; O bonded to the surface's Hf at 2.23 Å, hydrogen-bonded; counted from a metastable form of the clean slab; its class is unchecked against measurements", "r²SCAN+rVV10": -1.6, "rev-vdW-DF2": -1.4, "RPBE-D3": -1.26, "HSE06-D3": -1.51, "ωB97M-V": -1.61}, {"member": "EtSH", "note": "0.9 per nm²; S bonded to the surface's Hf at 2.75 Å, hydrogen-bonded; counted from a metastable form of the clean slab; its class is unchecked against measurements", "r²SCAN+rVV10": -1.2, "rev-vdW-DF2": -1.03, "RPBE-D3": -0.98, "HSE06-D3": -1.25, "ωB97M-V": -1.18}], "agreement": {"margin": 0.05, "all methods": {"on_each_member's_sign": {"agree": 3, "disagree": 0}, "on_each_pair's_order": {"agree": 3, "disagree": 0}}, "rev-vdW-DF2 against r²SCAN+rVV10": {"on_each_member's_sign": {"agree": 3, "disagree": 0}, "on_each_pair's_order": {"agree": 3, "disagree": 0}, "mean_difference": 0.16, "mean_absolute_difference_as_percent_of_the_mean_size": 15.0, "mean_absolute_difference_in_changes_between_members_as_percent_of_their_mean_size": 7.5}, "RPBE-D3 against r²SCAN+rVV10": {"on_each_member's_sign": {"agree": 3, "disagree": 0}, "on_each_pair's_order": {"agree": 3, "disagree": 0}, "mean_difference": 0.223, "mean_absolute_difference_as_percent_of_the_mean_size": 20.9, "mean_absolute_difference_in_changes_between_members_as_percent_of_their_mean_size": 19.2}, "HSE06-D3 against r²SCAN+rVV10": {"on_each_member's_sign": {"agree": 3, "disagree": 0}, "on_each_pair's_order": {"agree": 3, "disagree": 0}, "mean_difference": 0.01, "mean_absolute_difference_as_percent_of_the_mean_size": 4.7, "mean_absolute_difference_in_changes_between_members_as_percent_of_their_mean_size": 11.7}, "ωB97M-V against r²SCAN+rVV10": {"on_each_member's_sign": {"agree": 3, "disagree": 0}, "on_each_pair's_order": {"agree": 3, "disagree": 0}, "mean_difference": 0.0, "mean_absolute_difference_as_percent_of_the_mean_size": 1.2, "mean_absolute_difference_in_changes_between_members_as_percent_of_their_mean_size": 2.5}}}]}